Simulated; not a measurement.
{"film": "amorphous Ga–Zn oxide (Ga:Zn = 1:2)", "defect": "one added O", "series": "Added O atoms in amorphous Ga–Zn oxide (Ga:Zn = 1:2), from site to site", "method": "Plane-wave PAW DFT in our DFT code, at the one k-point (¼, ¼, ¼) and at the film's own fixed lattice. r²SCAN found the structures, with the middle of a smooth cutoff at 330 eV in the searches and then at 540 eV. HSE06, DD-PBE0 and HISS are single points at those structures, at 510 eV. DD-PBE0 has 1/ε∞ = 0.302 of exact exchange, by the film's calculated ε∞, and HISS is a double range-separated hybrid. An even number of electrons was relaxed without spin, and then tested for a lower magnetic state in r²SCAN, but in the hybrids only at a peroxide's saddles with a narrow gap. \"HSE06, relaxed\" is no single point, but has each structure converged again in HSE06. At each charge DFT relaxed starting structures about the site. Where a first round of those gave a form of the wanted sort, with an even number of electrons, a learned potential proposed more. The lowest form of that sort was taken, which needn't be the lowest in the cell. Where hops were searched, it then settled, step by step, into any lower minimum that it reaches with its charge kept, either over less than 0.2 eV or, if that minimum is no hop away, by a way no higher than its lowest hop. The film wasn't annealed about it. At −2 the added O is an oxide ion like the rest, and is taken to be the one that is left over when all O are matched to the perfect film's sites by the least movement. At 0 two O are bonded, as a peroxide. The first starts lay within about 3.5 Å of the chosen O, and were followed wherever they relaxed to. The charge −1, which has one hole within 4.2 Å of the added O, was searched from their forms. A single hole counts as trapped if two atoms have at least 0.45 of its spin in r²SCAN, by Hirshfeld's moments. r²SCAN tends to spread a hole, and to distort the film too little about it. It may find none where a hybrid would, and the hybrids' single points may bind one too weakly. That, or a missed form, would make the correlation energy U too low. So a hole was also relaxed in HSE06 directly, with the metals pushed back from one O near the defect, and the spin set there. It began from r²SCAN's lowest minimum, or from the form with no hole, and r²SCAN's starts may include its result. In \"HSE06, relaxed\", levels and comparisons between sites take the lower of the two forms, unless that hole went over 4.2 Å away. Where it's over 0.1 eV the lower, those comparisons leave out the other methods' values that involve this charge, as a film's means always do. They leave out those values in every method where HSE06's hole didn't stay at the defect, and r²SCAN's lies over 0.2 eV above one that spread or went elsewhere. A hop moves the defect by over 1.5 Å, or changes which anions are bonded to each other. It keeps its charge all the way, and in r²SCAN has a barrier back of at least 0.15 eV. Ways on which the charge leaves for a band weren't aimed at, and don't count. An oxide ion often moves by pushing on the next, so any O within 3 Å of it may make that move. But where the spare's own place moves no more than 1.5 Å, it's called a rearrangement, and isn't ranked among the ion's hops. A peroxide's paths were searched without spin, so a lower one on which its two holes part would be missed. A hop's barrier is r²SCAN's highest saddle over the start, with no zero-point energy or correction for images. Where it has several, those within 0.1 eV of that one were tested too, and some lower ones, as where its prefactor is large. So was every saddle at which a peroxide's bond is over 1.6 Å long, or shared with a third O, as the hybrids raise those. Its rate adds the waiting time over any of them that lengthens the wait by a quarter or more in some method. An untested one may still be the slowest. A rate is along that one way, and counts no time in any minimum but the start. A hop's end may fall further. A single hop may be undone, so these aren't the activation energies of diffusion. Climbing-image nudged elastic bands (NEBs) ran towards the likeliest neighbouring minima. A saddle was sought at each hump, and any that converged was relaxed down both sides, until saddles, or NEBs with no hump, joined the two ends, or a few rounds had run. The lowest hops found are given, with each sort of end in turn. Rates are from harmonic transition-state theory with quantum modes and no thermal expansion, times Skodje and Truhlar's tunnelling factor for a parabolic barrier. A prefactor is one saddle's rate divided by exp(−barrier/kT), so it includes the zero-point energy, which the barrier leaves out. Every method's rate has r²SCAN's prefactor, in which any other mode within 15 cm⁻¹ of zero counts as 15. The modes are the whole cell's, at the lower cutoff. Structures and charges are r²SCAN's. A way that was still unjoined after a few rounds of NEBs was dropped, unless those put it under every joined hop, in which case more were run. In, Ga and Zn count as bonded to O, F or N within 2.65, 2.35 and 2.5 Å, and to Cl within 0.35 more. Two anions are bonded within 2.1 Å, or 2.3 with Cl. A metal's count of O leaves out an added O₂. Its bond to O is broken or made if it passes that length by 0.15 Å on both sides.", "film's_making": "The film is modelled by 7 cubic, periodic and stoichiometric cells of 156 atoms, with no surface and no hydrogen of their own. A learned potential cooled each from a melt, at 30 K/ps from 1,900 to 700 K, at no pressure. Most compositions were cooled more slowly, but those like this one then tend to crystallise. 1 more of this film's cells was dropped for beginning to crystallise. r²SCAN relaxed the cells to zero pressure, though a cube keeps a shear stress of about 1 GPa, and aged them: it put a vacancy (neutral, and +2) or a proton at each O, or a hydride beside each metal atom, relaxed, undid that and relaxed again, and kept any form that was over 0.04 eV lower with no O–O or metal–metal bond. A wider search can still find lower ones. A sputtered or ALD film isn't made so, and its structure may differ.", "known_errors": "At 14 sites of seven such defects in two compositions, r²SCAN's search was repeated with about twice the starts and paths. Two, of F and Cl in an O's place, found lower starts and hadn't ended. Of the others' 14 lowest barriers, eight stayed within 0.05 eV, and six fell, by 3 to 23%, so a lower hop is often missed. Converged again in cells four times as large, in r²SCAN at the lower cutoff, 13 barriers moved by 0.06 eV (root mean square; 4% of their mean), and one of them by about 20%. Another, which moves 26 atoms, didn't converge there. At the same structures, 94 r²SCAN barriers, none of them O₂'s, differed in VASP by 0.05 eV (root mean square; 4% of their mean), and the oxide ion's by 9%. Against the RPA at the same structures, 131 barriers of F, Cl, N₂ and the oxide ion differed by 8% in r²SCAN, 4% in HSE06, 5% in DD-PBE0 and 14% in HISS (root mean squares, over their mean of 1.3 eV). But 31 of a peroxide were on average 5% under the RPA's in r²SCAN, and 28% over it in HSE06, 33% in DD-PBE0 and 55% in HISS. These defects' prefactors weren't tested, and nor was the harmonic approximation.", "lab_check": "We know of no measured barrier or rate that is surely this defect's, so these values are unchecked.", "cell": {"atoms": "Ga24 Zn48 O84", "side_Å": 12.56, "film's_density_g/cm³": 5.14}, "site": "cell 1, site 123, an O that was chosen at random, apart from its cell's others", "charges": [{"charge": "−2", "start": {"it_is": "an oxide ion", "its_anions": [{"atom": "O", "its_metals_(and_how_many_O_each_has)": "Zn at 1.87 Å (4 O), Zn at 1.93 Å (3 O), Zn at 2.05 Å (5 O), Ga at 2.12 Å (5 O)", "Bader_charge_e": -1.3}]}, "other_charges'_lowest_forms,_with_electrons_at_the_conduction_edge": {"0": {"away_Å": 7.5, "over_this_start,_with_that_move_but_no_barrier_eV": {"r²SCAN": 2.04, "HSE06": 2.48, "DD-PBE0": 3.53, "HISS": 3.4, "HSE06, relaxed": 2.51}}, "−1": {"away_Å": 3.2, "over_this_start,_with_that_move_but_no_barrier_eV": {"HSE06, relaxed": 1.86}}}, "search": "43 relaxations at neighbouring places, 20 NEBs and 19 saddles, some of which may be the same", "hops": [{"hop": "the spare oxide ion moves on", "the_spare's_place_moves,_whichever_O_takes_it,_by_Å": 3.46, "saddles_on_the_way": 3, "film's_change": {"furthest_move": "O by 2.21 Å", "move_over_0.5_Å": "8 O, 1 Ga and 8 Zn", "bonds_broken": "1 Ga–O and 4 Zn–O", "bonds_made": "2 Ga–O and 8 Zn–O"}, "saddle": {"its_unstable_mode_moves_most": "O", "moving_O's_metals": "Ga at 1.86 Å (5 O), Zn at 1.87 Å (4 O), Ga at 1.90 Å (5 O)", "atoms_within_3.5_Å_of_the_moving_O_xyz": "O 0.00 0.00 0.00; Ga -1.32 0.37 -1.25; Zn 1.80 -0.35 -0.38; Ga -0.80 0.80 1.53; O -2.33 0.86 0.29; O -0.10 -0.28 -2.62; O 0.47 -0.25 2.61; O 0.18 2.42 1.41; O 1.58 -2.33 0.18; Zn 0.95 -2.04 1.98; O -1.01 2.13 -1.97; Zn 1.79 1.38 2.09; Zn -0.20 3.05 -0.48; O 2.96 0.34 0.99; Zn -0.10 -3.25 -0.66", "imaginary_wavenumber_cm⁻¹": 33}, "end": {"it_is": "an oxide ion", "its_anions": [{"atom": "O", "its_metals_(and_how_many_O_each_has)": "Ga at 1.94 Å (5 O), Ga at 2.08 Å (5 O), Zn at 2.10 Å (5 O), Zn at 2.12 Å (5 O)", "Bader_charge_e": -1.33}]}, "end_over_the_start_eV": {"r²SCAN": 0.41, "HSE06": 0.44, "DD-PBE0": 0.49, "HISS": 0.7, "HSE06, relaxed": 0.43}, "barrier_eV": {"r²SCAN": 0.65, "HSE06": 0.63, "DD-PBE0": 0.63, "HISS": 0.67, "HSE06, relaxed": 0.63}, "barrier's_range_across_methods": {"eV": 0.04, "percent_of_their_mean": 6}, "zero-point_change_eV": 0.0, "rates": {"100 °C": {"prefactor_THz": 7.8, "log10_of_the_rate_per_second": {"r²SCAN": 4.1, "HSE06": 4.4, "DD-PBE0": 4.3, "HISS": 3.8, "HSE06, relaxed": 4.4}, "range_in_decades": 0.6}, "250 °C": {"prefactor_THz": 8.1, "log10_of_the_rate_per_second": {"r²SCAN": 6.6, "HSE06": 6.8, "DD-PBE0": 6.8, "HISS": 6.4, "HSE06, relaxed": 6.8}, "range_in_decades": 0.4}, "400 °C": {"prefactor_THz": 8.3, "log10_of_the_rate_per_second": {"r²SCAN": 8.0, "HSE06": 8.2, "DD-PBE0": 8.2, "HISS": 7.9, "HSE06, relaxed": 8.2}, "range_in_decades": 0.3}}, "notes": ["In HISS there is little or no barrier back, so the end wouldn't last.", "Much of the cell rearranges on the way, so its barrier and prefactor may depend strongly on the cell's size."]}, {"hop": "the spare oxide ion moves on", "the_spare's_place_moves,_whichever_O_takes_it,_by_Å": 2.1, "saddles_on_the_way": 2, "film's_change": {"furthest_move": "O by 2.10 Å", "move_over_0.5_Å": "10 O, 1 Ga and 4 Zn", "bonds_broken": "3 Ga–O and 7 Zn–O", "bonds_made": "1 Ga–O and 8 Zn–O"}, "saddle": {"its_unstable_mode_moves_most": "O", "moving_O's_metals": "Zn at 1.83 Å (5 O), Zn at 1.86 Å (4 O)", "atoms_within_3.5_Å_of_the_moving_O_xyz": "O 0.00 0.00 0.00; Zn -0.04 -1.77 0.46; Zn -1.47 1.00 0.54; Zn -1.57 -0.21 -2.07; O -1.70 -2.00 -1.10; Ga 2.38 -0.27 1.58; O 1.44 1.98 -1.54; O 2.91 -0.33 -0.23; O -2.93 0.33 -0.64; O -1.64 0.62 2.56; O 1.48 -2.73 -0.49; O 1.33 -1.53 2.41; O -1.05 2.81 1.11; O 1.64 1.31 2.41; Zn 0.07 -0.30 3.19; Ga 3.01 1.42 -0.83; Ga 0.53 2.73 2.02; Zn 1.30 0.93 -3.10", "imaginary_wavenumber_cm⁻¹": 150}, "end": {"it_is": "an oxide ion", "its_anions": [{"atom": "O", "its_metals_(and_how_many_O_each_has)": "Zn at 1.88 Å (4 O), Zn at 1.90 Å (5 O), Zn at 1.96 Å (5 O)", "Bader_charge_e": -1.25}]}, "end_over_the_start_eV": {"r²SCAN": 0.34, "HSE06": 0.27, "DD-PBE0": 0.27, "HISS": 0.23, "HSE06, relaxed": 0.27}, "barrier_eV": {"r²SCAN": 0.69, "HSE06": 0.74, "DD-PBE0": 0.8, "HISS": 0.92, "HSE06, relaxed": 0.74}, "barrier's_range_across_methods": {"eV": 0.23, "percent_of_their_mean": 30}, "zero-point_change_eV": -0.08, "rates": {"100 °C": {"prefactor_THz": 97.0, "log10_of_the_rate_per_second": {"r²SCAN": 4.7, "HSE06": 4.1, "DD-PBE0": 3.2, "HISS": 1.5, "HSE06, relaxed": 4.0}, "range_in_decades": 3.1}, "250 °C": {"prefactor_THz": 72.0, "log10_of_the_rate_per_second": {"r²SCAN": 7.2, "HSE06": 6.8, "DD-PBE0": 6.1, "HISS": 5.0, "HSE06, relaxed": 6.8}, "range_in_decades": 2.2}, "400 °C": {"prefactor_THz": 64.0, "log10_of_the_rate_per_second": {"r²SCAN": 8.6, "HSE06": 8.3, "DD-PBE0": 7.8, "HISS": 6.9, "HSE06, relaxed": 8.3}, "range_in_decades": 1.7}}, "notes": ["Much of the cell rearranges on the way, so its barrier and prefactor may depend strongly on the cell's size."]}], "barriers_of_the_other_hops_that_were_found,_in_r²SCAN_at_the_lower_cutoff_eV": [1.08, 1.1, 1.37], "notes": ["While its hops were searched, it settled 0.06 eV under the first search's lowest form, in r²SCAN, and they start from there."]}, {"charge": "0", "start": {"it_is": "a peroxide ion", "bonds": ["O–O at 1.490 Å"], "its_anions": [{"atom": "O", "its_metals_(and_how_many_O_each_has)": "Zn at 1.96 Å (4 O), Zn at 1.99 Å (4 O)", "Bader_charge_e": -0.69}, {"atom": "O", "its_metals_(and_how_many_O_each_has)": "Zn at 2.14 Å (4 O), Zn at 2.18 Å (4 O), Zn at 2.20 Å (5 O), Zn at 2.46 Å (5 O)", "Bader_charge_e": -0.73}]}, "other_charges'_lowest_forms,_with_electrons_at_the_conduction_edge": {"−1": {"away_Å": 4.6, "over_this_start,_with_that_move_but_no_barrier_eV": {"HSE06, relaxed": -0.65}}, "−2": {"away_Å": 7.5, "over_this_start,_with_that_move_but_no_barrier_eV": {"r²SCAN": -2.04, "HSE06": -2.48, "DD-PBE0": -3.53, "HISS": -3.4, "HSE06, relaxed": -2.51}}}, "search": "36 relaxations at neighbouring places, 18 NEBs and 26 saddles, some of which may be the same", "hops": [{"hop": "the O–O bond passes to another pair of O", "saddles_on_the_way": 2, "film's_change": {"furthest_move": "O by 1.71 Å", "move_over_0.5_Å": "2 O and 3 Zn", "bonds_broken": "1 Ga–O and 4 Zn–O", "bonds_made": "4 Zn–O"}, "saddle": {"its_unstable_mode_moves_most": "O", "bonds": ["O–O at 1.927 Å", "O–O at 1.976 Å"], "its_anions": [{"atom": "O", "its_metals_(and_how_many_O_each_has)": "Zn at 1.93 Å (4 O), Zn at 2.04 Å (5 O)", "Bader_charge_e": -0.65}, {"atom": "O", "its_metals_(and_how_many_O_each_has)": "Ga at 1.87 Å (5 O), Zn at 2.05 Å (4 O), Zn at 2.10 Å (4 O)", "Bader_charge_e": -1.06}, {"atom": "O", "its_metals_(and_how_many_O_each_has)": "Zn at 1.95 Å (4 O), Zn at 2.03 Å (4 O), Zn at 2.05 Å (5 O)", "Bader_charge_e": -1.07}], "moving_O's_metals": "Zn at 1.93 Å (4 O), Zn at 2.04 Å (5 O)", "atoms_within_3.5_Å_of_the_moving_O_xyz": "O 0.00 0.00 0.00; O -1.32 0.40 1.34; Zn 0.47 1.86 0.21; O 1.14 -0.22 -1.60; Zn -0.69 -1.13 -1.55; O -1.29 2.54 -0.55; O -2.46 -0.25 -1.63; Zn -2.94 -0.25 0.26; Ga -0.75 -0.47 2.89; Zn 2.76 0.70 -1.05; Zn -1.58 1.38 -2.22; O -0.42 -2.31 2.05; O 2.48 1.86 0.51; O -1.31 -2.88 -0.85; O 1.23 -0.67 3.04; Zn -2.32 2.24 1.11", "imaginary_wavenumber_cm⁻¹": 314}, "end": {"it_is": "a peroxide ion", "bonds": ["O–O at 1.494 Å"], "its_anions": [{"atom": "O", "its_metals_(and_how_many_O_each_has)": "Zn at 1.96 Å (4 O), Zn at 2.14 Å (5 O)", "Bader_charge_e": -0.66}, {"atom": "O", "its_metals_(and_how_many_O_each_has)": "Ga at 1.93 Å (5 O), Zn at 2.15 Å (4 O), Zn at 2.20 Å (4 O)", "Bader_charge_e": -0.77}]}, "end_over_the_start_eV": {"r²SCAN": 0.64, "HSE06": 0.66, "DD-PBE0": 0.66, "HISS": 0.63, "HSE06, relaxed": 0.65}, "barrier_eV": {"r²SCAN": 1.22, "HSE06": 1.61, "DD-PBE0": 1.72, "HISS": 1.85, "HSE06, relaxed": 1.6}, "barrier's_range_across_methods": {"eV": 0.64, "percent_of_their_mean": 40}, "zero-point_change_eV": -0.03, "rates": {"100 °C": {"prefactor_THz": 34.0, "log10_of_the_rate_per_second": {"r²SCAN": -2.9, "HSE06": -8.3, "DD-PBE0": -9.7, "HISS": -11.5, "HSE06, relaxed": -8.1}, "range_in_decades": 8.6}, "250 °C": {"prefactor_THz": 31.0, "log10_of_the_rate_per_second": {"r²SCAN": 1.8, "HSE06": -2.0, "DD-PBE0": -3.0, "HISS": -4.3, "HSE06, relaxed": -2.0}, "range_in_decades": 6.1}, "400 °C": {"prefactor_THz": 30.0, "log10_of_the_rate_per_second": {"r²SCAN": 4.4, "HSE06": 1.4, "DD-PBE0": 0.6, "HISS": -0.4, "HSE06, relaxed": 1.5}, "range_in_decades": 4.8}}}], "barriers_of_the_other_hops_that_were_found,_in_r²SCAN_at_the_lower_cutoff_eV": [1.3, 1.5, 1.93, 2.06], "notes": ["In r²SCAN, HSE06, DD-PBE0, HISS and relaxed HSE06, another charge's lowest form lies under the top of every hop that was found, so it may sooner change its charge in a film that has free electrons. Doing so in place may take more."]}], "note_on_the_runs": "A run of rough relaxations has up to four, with the time of all and the steps of the longest.", "run_times": ["rough r²SCAN relaxations of a search, in our DFT code, 21 runs (157 atoms): 229 to 1,079 s each on 4 vCPUs (AMD EPYC, Intel Xeon).", "rough r²SCAN bands, with their saddles and descents, in our DFT code, 38 runs (157 atoms): 126 to 3,058 s each on 4 vCPUs (AMD EPYC, AMD EPYC 9755, Intel Xeon).", "r²SCAN saddle search and single point, in our DFT code, 3 runs (157 atoms): 230 to 1,637 s each on 8 vCPUs (AMD EPYC 9755, Intel Xeon).", "single points in HSE06, DD-PBE0, HISS, with the search for lower states, in our DFT code, 6 runs (157 atoms): 35 to 44 s each on one H100.", "HSE06 saddle search and single point, in our DFT code, 3 runs (157 atoms): 27 to 29 s each on one H100.", "r²SCAN relaxation and single point, in our DFT code, 3 runs (157 atoms): 170 to 265 s each on 8 vCPUs (AMD EPYC 9755, Intel Xeon 6975P-C).", "HSE06 relaxation and single point, in our DFT code, 3 runs (157 atoms): 22 to 30 s each on one H100.", "the whole cell's rough r²SCAN force constants, by finite differences, in our DFT code, 5 runs (157 atoms): 142 to 170 s each on one H100."]}